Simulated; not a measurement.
{"material": "P-31c Ti₃O(0001) on P-3m1 La₂O₃(0001)", "family": "metals on semiconductors and insulators", "design": {"substrate": "La2O3", "film": "Ti3O", "fit": 1}, "method": "One abrupt interface between two stoichiometric slabs in vacuum, at 0 K, with the film strained to the substrate. Indices are on the axes of each space group's standard setting. Each crystal was relaxed beforehand in r²SCAN+rVV10 in VASP. The learned potential PET-MAD ranked its faces and endings, and with D3 chose the arrangement, and but for magnetic metals and some other magnets set the film's thinning and inner displacements and each slab's far face, which DFT holds as they are. r²SCAN+rVV10 in our DFT code (PAW, 480 eV, dipole correction) relaxed up to 6 Å on each side of the interface, and the same atoms of each slab alone, for up to three pairs of endings. The values are those of the pair with the highest work of separation less the cost of its two cuts, which is the potential's less what the bare slabs gain in DFT. Band edges are those of the unstrained bulk crystals in HSE06, plus any spin–orbit shift from r²SCAN in VASP, lined up by the atoms' potentials in each slab's middle, and followed to the interface along any field there.", "check_against_measurements": {"summary": "The barriers were compared with published measurements on 249 pairs, whatever face was measured and with a pair's two barriers related by its measured gap, and were 0.45 eV off for electrons and 0.53 for holes (root mean square), with the largest misses on wide gaps. Their differences between two substrates under one metal beat predicting none, though for electrons only narrowly without the gaps of over 5 eV, but those between two metals on one substrate didn't: they were 0.44 eV off against 0.38, though 70% of those measured at 0.2 eV or more had the right sign. The works were compared with those of 62 pairs, mostly from liquid drops on ceramics or glass and then raised by 28% (the median by which the solid metals' calculated surface energies exceed their liquids' measured surface tensions), and were 0.76 J/m² too high on average, most of all on nitrides, SiC and diamond, and their differences were worse than predicting none (1.04 against 0.54 J/m²). The dipole is unchecked. Where two metals' barriers were calculated to differ by 0.65 eV or more, the measured difference was typically a third of that, so a ranking of metals is the calculation's, and may not hold in real contacts. The 25 electron barriers that were calculated at 0.6 eV or less, with 1.5 eV or more for holes, were 0.5 eV too low on average. About a fifth of the library was added after this comparison: most of its magnets, ordered alloys and semimetals, every crystal of over 24 atoms, and those with Pr, Nd or a noble gas. Eleven electron barriers with those metals, seven of them Cr's, were then 0.77 eV off, or 0.43 without Cr on BN, which was 2.2 eV too low. Three more were stopped unfinished.", "properties": {"electron barrier": {"bar": "missed, with an error in a change of substrate of 0.63 eV, against a bar of 0.40 and 1.31 for predicting no change", "least_change_taken_as_resolved": "0.65 eV"}, "hole barrier": {"bar": "missed, with an error in a change of substrate of 0.80 eV, against a bar of 0.40 and 1.71 for predicting no change", "least_change_taken_as_resolved": "0.8 eV"}}, "failed": {"a barrier's change between two metals on one substrate": "an error of 0.44 eV, against a bar of 0.40 and 0.38 for predicting no change", "work of separation": "an error in a change of 1.04 J/m², against a bar of 0.45 and 0.54 for predicting no change"}}, "known_limit": "Against measurements of liquid metals on crystals with a gap, this method's works of separation did worse than predicting no change. They are those of ideal, clean faces, and can be many times the measured ones, above all on diamond, SiC and nitrides.", "warnings": ["Nothing tests how far the two crystals would react in time, or whether this interface could be grown. Other faces, endings or oxygen contents can give very different values."], "substrate": {"formula": "La2O3", "space_group": "P-3m1", "lattice_lengths_A": [3.924, 3.924, 6.077], "face": "(0001)", "cells_in_the_ending": 1, "outer_planes_before_relaxing": "O, La at 0.7 Å, O at 2.1 Å", "on_the_relaxed_bare_face": "each element's outermost atom lies at a depth of 0.0 Å for O and 0.6 Å for La", "hse06_gap_eV": 5.27, "r2scan_rvv10_gap_without_spin_orbit_coupling_eV": 4.18, "spin_orbit_coupling_included": true, "bare_ionisation_energy_eV": 6.37, "bare_electron_affinity_eV": 1.09}, "film": {"formula": "Ti3O", "space_group": "P-31c", "lattice_lengths_A": [5.127, 5.127, 9.462], "face": "(0001)", "cells_in_the_ending": 1, "outer_planes_before_relaxing": "Ti₃, Ti₃ at 2.2 Å", "on_the_relaxed_bare_face": "each element's outermost atom lies at a depth of 0.0 Å for Ti and 3.4 Å for O", "note": "The lattice lengths are the unstrained crystal's, and the bare levels the strained film's.", "bare_work_function_eV": 4.61}, "fit": "4 cells of Ti₃O(0001) on 7 of La₂O₃(0001), with [11-20] along [5-4-10], in 93.3 Å² and 201 atoms; the film is strained by +1.2% and +1.2% in the plane and −0.7% along its normal", "values": {"electron_barrier_eV": 0.92, "hole_barrier_eV": 4.35, "work_of_separation_J_per_m2": 2.18, "shortest_distance_across_A": 2.03, "interface_dipole_eV": 2.6}, "standard_errors": {"work_of_separation_J_per_m2": 0.13, "electron_barrier_eV": 0.14, "hole_barrier_eV": 0.14, "interface_dipole_eV": 0.13, "shortest_distance_across_A": 0.01}, "definitions": {"electron_barrier_eV": "The substrate's conduction edge less the Fermi level.", "hole_barrier_eV": "The Fermi level less the substrate's valence edge.", "work_of_separation_J_per_m2": "The energy to part the interface into two relaxed slabs, with the film still strained.", "shortest_distance_across_A": "The shortest distance between an atom of the substrate and one of the film.", "interface_dipole_eV": "How far joining raises the film's levels against the substrate's, from where a common vacuum level puts them.", "standard_errors": "Rough allowances for tied endings, a field in a slab, charge in r²SCAN's bands or a semimetal's gap on the k-mesh. They aren't statistical, and leave out the method's own error."}, "search": ["the learned potential PET-MAD, with D3's dispersion, relaxed 96 placings of 3 pairs of endings, and has a work of separation of 2.65 J/m² for this one", "La₂O₃ ends, before relaxing and in one cell of its face, in O, La at 0.7 Å, O at 2.1 Å", "Ti₃O ends, before relaxing and in one cell of its face, in Ti₃, Ti₃ at 2.2 Å"], "other_endings": ["in the same DFT with Ti₃O ending in O, Ti₃ at 1.3 Å (the cut goes through a plane of O₂, and leaves it partly filled, with O), which ranks 0.12 J/m² behind: electron barrier 0.64 eV, hole barrier 4.64 eV, dipole +2.34 eV and work of separation 1.91 J/m², with a bare work function of 4.07 eV for Ti₃O and Ti–O nearest across (its joined cell's furthest atom, of O, moved 3.06 Å; less sure, for a rearranged joined cell and the start of a reaction or of mixing)", "in the same DFT with Ti₃O ending in O₂, Ti₃ at 1.3 Å, which ranks 0.24 J/m² behind: electron barrier 1.10 eV, hole barrier 4.17 eV, dipole +2.35 eV and work of separation 1.94 J/m², with a bare work function of 4.54 eV for Ti₃O and Ti–O nearest across (its joined cell's furthest atom, of O, moved 3.74 Å; less sure, for a rearranged joined cell and the start of a reaction or of mixing)", "another pair of endings ties with the first, in this ranking or in the potential's alone, so its values could have come first"], "bonding": "shortest distance across 2.03 Å (Ti–O, the film's atom first); contacts within 1.17 times their covalent radii and 0.7 Å of both atoms' shortest: Ti–O 20.4 per nm² at 2.03–2.29 Å", "structure": {"cell_A": [[-1.962, 10.195, 0.0], [-7.848, -6.797, 0.0], [0.0, 0.0, 44.8]], "symbols": "O La O La O O La O La O O La O La O O La O La O O La O La O O La O La O O La O La O O La O La O O La O La O O La O La O O La O La O O La O La O O La O La O O La O La O O La O La O O La O La O O La O La O O La O La O O La O La O O La O La O O La O La O O O Ti Ti Ti Ti Ti Ti O O Ti Ti Ti Ti Ti Ti O O Ti Ti Ti Ti Ti Ti O O Ti Ti Ti Ti Ti Ti O O Ti Ti Ti Ti Ti Ti O O Ti Ti Ti Ti Ti Ti O O Ti Ti Ti Ti Ti Ti O O Ti Ti Ti Ti Ti Ti O O Ti Ti Ti Ti Ti Ti O O Ti Ti Ti Ti Ti Ti O O Ti Ti Ti Ti Ti Ti O O Ti Ti Ti Ti Ti Ti", "substrate_atoms": 105, "positions_from_the_learned_potential_A": [[-5.89, -1.14, 6.88], [-3.93, -2.27, 7.51], [-5.88, -3.39, 9.04], [-5.89, -1.13, 10.54], [-3.92, -2.26, 11.21], [-5.89, -1.13, 12.98], [-3.92, -2.27, 13.64], [-5.89, -3.4, 15.13], [-5.89, -1.13, 16.62], [-3.92, -2.27, 17.27], [-5.88, -1.12, 19.11], [-3.92, -2.27, 19.68], [-5.88, -3.44, 21.38], [-5.8, -1.14, 22.7], [-3.74, -2.59, 23.96], [-7.85, 2.26, 6.88], [-5.89, 1.13, 7.51], [-7.85, 0.01, 9.04], [-7.85, 2.26, 10.54], [-5.88, 1.13, 11.21], [-7.85, 2.27, 12.98], [-5.89, 1.13, 13.64], [-7.85, 0.0, 15.13], [-7.85, 2.27, 16.62], [-5.89, 1.13, 17.27], [-7.84, 2.25, 19.11], [-5.89, 1.13, 19.72], [-7.91, -0.03, 21.32], [-7.89, 2.19, 22.71], [-5.89, 1.12, 23.14], [-3.93, 2.26, 6.88], [-1.96, 1.13, 7.51], [-3.92, 0.01, 9.04], [-3.93, 2.26, 10.54], [-1.96, 1.13, 11.21], [-3.92, 2.27, 12.98], [-1.96, 1.13, 13.64], [-3.92, 0.0, 15.13], [-3.92, 2.27, 16.62], [-1.96, 1.13, 17.27], [-3.94, 2.27, 19.11], [-2.0, 1.12, 19.66], [-3.88, -0.03, 21.33], [-3.97, 2.33, 22.7], [-1.26, 1.02, 24.16], [-5.89, 5.66, 6.88], [-3.93, 4.53, 7.51], [-5.88, 3.4, 9.04], [-5.89, 5.66, 10.54], [-3.92, 4.53, 11.21], [-5.89, 5.66, 12.98], [-3.92, 4.53, 13.64], [-5.89, 3.4, 15.13], [-5.89, 5.66, 16.62], [-3.92, 4.53, 17.27], [-5.88, 5.66, 19.1], [-3.92, 4.53, 19.68], [-5.88, 3.45, 21.32], [-5.86, 5.58, 22.64], [-3.74, 4.86, 23.96], [-7.85, -4.53, 6.88], [-7.85, 4.53, 7.51], [-7.85, -6.79, 9.04], [-7.85, -4.53, 10.54], [-7.85, 4.53, 11.21], [-7.85, -4.53, 12.98], [-7.85, 4.53, 13.64], [0.0, 0.0, 15.13], [-7.85, -4.53, 16.62], [-7.85, 4.53, 17.27], [-7.85, -4.53, 19.18], [-7.82, 4.51, 19.66], [-0.04, 0.01, 21.38], [-7.85, -4.54, 22.43], [-6.14, -5.0, 24.16], [-1.96, 5.66, 6.88], [-7.85, -2.27, 7.51], [-1.96, 3.4, 9.04], [-1.96, 5.66, 10.54], [-7.85, -2.26, 11.21], [-1.96, 5.66, 12.98], [-7.85, -2.27, 13.64], [-1.96, 3.4, 15.13], [-1.96, 5.66, 16.62], [-7.85, -2.27, 17.27], [-1.97, 5.67, 19.1], [-7.85, -2.23, 19.66], [-1.93, 3.43, 21.38], [-1.91, 5.72, 22.64], [-8.3, -2.83, 24.16], [-1.96, -1.14, 6.88], [-1.96, 7.92, 7.51], [-3.92, 6.8, 9.04], [-1.96, -1.13, 10.54], [-1.96, 7.93, 11.21], [-1.96, -1.13, 12.98], [-1.96, 7.93, 13.64], [-3.92, 6.8, 15.13], [-1.96, -1.13, 16.62], [-1.96, 7.93, 17.27], [-1.96, -1.14, 19.1], [-1.96, 7.93, 19.68], [-3.93, 6.79, 21.35], [-2.05, -1.13, 22.63], [-2.34, 7.92, 23.96], [-7.19, -0.01, 37.92], [-8.18, -2.84, 37.92], [-1.65, 2.9, 36.98], [-6.61, -3.47, 36.99], [-8.42, -1.18, 36.99], [-8.82, 0.52, 34.73], [-3.9, 6.8, 34.73], [-1.99, 4.53, 34.73], [-7.19, -0.02, 33.51], [-2.29, 6.21, 33.51], [-8.51, -1.12, 32.27], [-3.56, 5.07, 32.26], [-2.64, 7.89, 32.27], [-1.96, 4.47, 30.07], [-6.9, -1.69, 30.05], [-7.83, -4.53, 30.07], [-7.2, 0.0, 28.79], [-8.18, -2.85, 28.84], [-1.65, 2.84, 27.61], [-6.57, -3.41, 27.61], [-8.51, -1.18, 27.62], [-8.91, 0.52, 25.45], [-3.92, 6.78, 25.25], [-2.11, 4.38, 25.39], [-2.29, -1.71, 37.92], [-5.23, 5.65, 37.92], [-6.56, 4.6, 36.98], [-3.67, 5.03, 36.99], [-3.51, -2.87, 36.99], [-3.92, -1.18, 34.73], [-6.84, -1.7, 34.73], [-4.93, -3.97, 34.73], [-2.29, -1.72, 33.51], [-5.23, -2.28, 33.51], [-3.6, -2.82, 32.27], [-6.5, -3.42, 32.26], [-5.58, -0.61, 32.27], [-4.89, -4.01, 30.07], [-3.95, 6.79, 30.07], [-4.88, 3.96, 30.06], [-2.29, -1.72, 28.84], [-5.22, 5.65, 28.84], [-6.55, 4.6, 27.61], [-3.62, 5.08, 27.62], [-3.54, -2.86, 27.62], [-3.83, -1.18, 25.44], [-7.15, -1.73, 25.41], [-4.96, -3.76, 25.4], [-3.27, 3.38, 37.92], [-4.25, 0.55, 37.92], [-5.58, -0.49, 36.98], [-2.69, -0.07, 36.99], [-4.49, 2.22, 36.99], [-4.9, 3.92, 34.73], [-7.82, 3.4, 34.73], [-5.91, 1.13, 34.73], [-3.27, 3.38, 33.51], [-6.21, 2.81, 33.51], [-4.59, 2.28, 32.27], [-7.48, 1.67, 32.26], [-6.56, 4.49, 32.27], [-5.88, 1.08, 30.04], [-2.99, 1.69, 30.06], [-3.9, -1.12, 30.06], [-3.29, 3.37, 28.82], [-4.26, 0.54, 28.79], [-5.57, -0.56, 27.54], [-2.6, -0.04, 27.62], [-4.53, 2.22, 27.53], [-4.91, 4.04, 25.45], [-7.72, 3.64, 25.4], [-5.88, 1.12, 25.13], [-6.21, -5.11, 37.92], [-9.16, 2.25, 37.92], [-2.63, 8.0, 36.98], [-7.59, 1.63, 36.99], [-7.44, -6.27, 36.99], [-7.84, -4.58, 34.73], [-2.92, 1.7, 34.73], [-1.01, -0.57, 34.73], [-6.21, -5.11, 33.51], [-1.31, 1.12, 33.51], [-7.53, -6.21, 32.27], [-2.58, -0.03, 32.26], [-1.66, 2.79, 32.27], [-0.97, -0.62, 30.06], [-7.88, 3.39, 30.06], [-8.79, 0.58, 30.06], [-6.21, -5.1, 28.84], [-9.13, 2.24, 28.82], [-2.63, 7.94, 27.62], [-7.53, 1.67, 27.53], [-7.47, -6.26, 27.61], [-7.85, -4.55, 25.45], [-2.78, 1.47, 25.41], [-0.8, -0.63, 25.39]], "relaxed_positions_A": [[-5.89, -1.14, 6.88], [-3.93, -2.27, 7.51], [-5.88, -3.39, 9.04], [-5.89, -1.13, 10.54], [-3.92, -2.26, 11.21], [-5.89, -1.13, 12.98], [-3.92, -2.27, 13.64], [-5.89, -3.4, 15.13], [-5.89, -1.13, 16.62], [-3.92, -2.27, 17.27], [-5.88, -1.12, 19.07], [-3.92, -2.28, 19.73], [-5.89, -3.48, 21.29], [-5.78, -1.17, 22.74], [-3.7, -2.61, 23.98], [-7.85, 2.26, 6.88], [-5.89, 1.13, 7.51], [-7.85, 0.01, 9.04], [-7.85, 2.26, 10.54], [-5.88, 1.13, 11.21], [-7.85, 2.27, 12.98], [-5.89, 1.13, 13.64], [-7.85, 0.0, 15.13], [-7.85, 2.27, 16.62], [-5.89, 1.13, 17.27], [-7.84, 2.26, 19.07], [-5.88, 1.13, 19.8], [-7.94, -0.02, 21.24], [-7.93, 2.18, 22.7], [-5.89, 1.12, 23.06], [-3.93, 2.26, 6.88], [-1.96, 1.13, 7.51], [-3.92, 0.01, 9.04], [-3.93, 2.26, 10.54], [-1.96, 1.13, 11.21], [-3.92, 2.27, 12.98], [-1.96, 1.13, 13.64], [-3.92, 0.0, 15.13], [-3.92, 2.27, 16.62], [-1.96, 1.13, 17.27], [-3.94, 2.26, 19.07], [-1.99, 1.12, 19.7], [-3.86, -0.07, 21.25], [-3.95, 2.37, 22.72], [-1.32, 1.04, 24.15], [-5.89, 5.66, 6.88], [-3.93, 4.53, 7.51], [-5.88, 3.4, 9.04], [-5.89, 5.66, 10.54], [-3.92, 4.53, 11.21], [-5.89, 5.66, 12.98], [-3.92, 4.53, 13.64], [-5.89, 3.4, 15.13], [-5.89, 5.66, 16.62], [-3.92, 4.53, 17.27], [-5.88, 5.66, 19.04], [-3.92, 4.54, 19.72], [-5.87, 3.48, 21.25], [-5.83, 5.56, 22.69], [-3.73, 4.89, 23.98], [-7.85, -4.53, 6.88], [-7.85, 4.53, 7.51], [-7.85, -6.79, 9.04], [-7.85, -4.53, 10.54], [-7.85, 4.53, 11.21], [-7.85, -4.53, 12.98], [-7.85, 4.53, 13.64], [0.0, 0.0, 15.13], [-7.85, -4.53, 16.62], [-7.85, 4.53, 17.27], [-7.85, -4.53, 19.08], [-7.82, 4.52, 19.7], [-0.07, 0.04, 21.29], [-7.85, -4.53, 22.48], [-6.12, -5.05, 24.15], [-1.96, 5.66, 6.88], [-7.85, -2.27, 7.51], [-1.96, 3.4, 9.04], [-1.96, 5.66, 10.54], [-7.85, -2.26, 11.21], [-1.96, 5.66, 12.98], [-7.85, -2.27, 13.64], [-1.96, 3.4, 15.13], [-1.96, 5.66, 16.62], [-7.85, -2.27, 17.27], [-1.96, 5.67, 19.04], [-7.85, -2.24, 19.7], [-1.89, 3.44, 21.29], [-1.89, 5.75, 22.69], [-8.22, -2.78, 24.16], [-1.96, -1.14, 6.88], [-1.96, 7.92, 7.51], [-3.92, 6.8, 9.04], [-1.96, -1.13, 10.54], [-1.96, 7.93, 11.21], [-1.96, -1.13, 12.98], [-1.96, 7.93, 13.64], [-3.92, 6.8, 15.13], [-1.96, -1.13, 16.62], [-1.96, 7.93, 17.27], [-1.97, -1.14, 19.04], [-1.98, 7.93, 19.72], [-3.92, 6.79, 21.25], [-2.07, -1.12, 22.7], [-2.37, 7.91, 23.98], [-7.2, -0.01, 37.95], [-8.18, -2.84, 37.95], [-1.66, 2.9, 37.02], [-6.62, -3.47, 37.02], [-8.42, -1.18, 37.02], [-8.83, 0.52, 34.76], [-3.9, 6.8, 34.76], [-1.99, 4.53, 34.76], [-7.2, -0.02, 33.54], [-2.29, 6.21, 33.54], [-8.51, -1.12, 32.3], [-3.56, 5.07, 32.3], [-2.64, 7.89, 32.3], [-1.96, 4.47, 30.09], [-6.9, -1.69, 30.08], [-7.83, -4.52, 30.08], [-7.21, -0.01, 28.83], [-8.18, -2.85, 28.86], [-1.65, 2.84, 27.61], [-6.57, -3.42, 27.62], [-8.52, -1.17, 27.63], [-8.87, 0.56, 25.46], [-3.9, 6.8, 25.22], [-2.09, 4.39, 25.4], [-2.29, -1.71, 37.95], [-5.24, 5.65, 37.95], [-6.56, 4.6, 37.02], [-3.67, 5.03, 37.02], [-3.52, -2.87, 37.02], [-3.92, -1.18, 34.76], [-6.85, -1.7, 34.76], [-4.93, -3.97, 34.76], [-2.29, -1.72, 33.54], [-5.24, -2.28, 33.54], [-3.61, -2.81, 32.3], [-6.51, -3.42, 32.3], [-5.59, -0.61, 32.3], [-4.89, -4.02, 30.09], [-3.95, 6.79, 30.09], [-4.88, 3.96, 30.08], [-2.29, -1.72, 28.86], [-5.22, 5.65, 28.86], [-6.55, 4.59, 27.64], [-3.63, 5.07, 27.63], [-3.56, -2.87, 27.63], [-3.91, -1.18, 25.46], [-7.09, -1.7, 25.45], [-4.94, -3.8, 25.41], [-3.27, 3.38, 37.95], [-4.26, 0.55, 37.95], [-5.58, -0.49, 37.02], [-2.69, -0.07, 37.02], [-4.5, 2.22, 37.02], [-4.9, 3.92, 34.76], [-7.83, 3.4, 34.76], [-5.92, 1.13, 34.76], [-3.27, 3.38, 33.54], [-6.22, 2.81, 33.54], [-4.59, 2.28, 32.3], [-7.49, 1.67, 32.3], [-6.57, 4.49, 32.3], [-5.87, 1.08, 30.06], [-2.98, 1.69, 30.08], [-3.91, -1.12, 30.08], [-3.28, 3.37, 28.84], [-4.25, 0.54, 28.83], [-5.6, -0.52, 27.57], [-2.61, -0.06, 27.63], [-4.53, 2.21, 27.55], [-4.9, 4.02, 25.47], [-7.74, 3.6, 25.43], [-5.89, 1.17, 25.09], [-6.22, -5.11, 37.95], [-9.16, 2.25, 37.95], [-2.64, 8.0, 37.02], [-7.6, 1.63, 37.02], [-7.44, -6.27, 37.02], [-7.85, -4.58, 34.76], [-2.92, 1.7, 34.76], [-1.01, -0.57, 34.76], [-6.22, -5.11, 33.54], [-1.31, 1.12, 33.54], [-7.53, -6.21, 32.3], [-2.58, -0.03, 32.3], [-1.66, 2.79, 32.3], [-0.97, -0.62, 30.09], [-7.88, 3.39, 30.09], [-8.8, 0.58, 30.09], [-6.22, -5.1, 28.86], [-9.14, 2.25, 28.84], [-2.63, 7.95, 27.62], [-7.52, 1.68, 27.56], [-7.48, -6.26, 27.62], [-7.85, -4.53, 25.42], [-2.83, 1.5, 25.43], [-0.79, -0.6, 25.4]], "largest_force_eV_per_A": 0.06}, "run_times": ["structure search with the learned potential PET-MAD and D3 (201 atoms): 535 s on 16 vCPUs (Intel Xeon).", "r²SCAN+rVV10 potentials and edges of a bulk crystal in our DFT code (5 atoms): 6 s on 16 vCPUs (AMD EPYC).", "HSE06 band edges of a bulk crystal in our DFT code (5 atoms): 7 s on 16 vCPUs (AMD EPYC).", "r²SCAN+rVV10 relaxation of a slab in our DFT code, 7 runs (96 to 201 atoms): 63 to 990 s each on 16 vCPUs (AMD EPYC, Intel Xeon).", "r²SCAN+rVV10 single point of a slab in our DFT code, 3 runs (201 atoms): 270 to 678 s each on 60 vCPUs (AMD EPYC, Intel Xeon).", "r²SCAN+rVV10 single point of a slab in our DFT code, 4 runs (96 to 105 atoms): 47 to 154 s each on 16 vCPUs (AMD EPYC)."]}